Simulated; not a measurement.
{"formula": "Al2GeSe4", "space_group": "Cccm", "property": "effective masses", "method": {"name": "r²SCAN without spin–orbit coupling or phonons, as the bare bands' conductivity masses, averaged over each edge's carriers at 300 K", "program": "The DFT code and BoltzTraP2 26.3.1", "known_error": "In our tests against HSE06 with spin–orbit coupling, r²SCAN's mean masses were 8% off for the electrons of 12 semiconductors and 13% off for the holes of nine, which were mostly too light."}, "notes": ["A carrier's mass is the harmonic mean over directions.", "The distance to the next band is the least at one k-point, among the states within 0.1 eV of the edge.", "Coordinates of k are in the reciprocal axes of the conventional cell.", "The remaining notes are on the crystal's structure and ground state.", "The gap in r²SCAN is typically 20 to 30% too narrow, by our tests."], "values": {"electron_mass_mₑ": 0.51, "electron_masses_by_direction_mₑ": {"along b": 0.24, "along a": 0.8, "along c": 1.7}, "electron_density_of_states_mass_mₑ": 2.2, "effective_density_of_conduction_states_at_300_K_per_cm3": 8.1e+19, "conduction_bottom_at": "near k = (0, 1, 0.41)", "distance_to_the_next_conduction_band_eV": 0.0, "hole_mass_mₑ": 0.57, "hole_masses_by_direction_mₑ": {"along c": 0.3, "along b": 0.63, "along a": 2.8}, "hole_density_of_states_mass_mₑ": 0.86, "effective_density_of_valence_states_at_300_K_per_cm3": 2e+19, "valence_top_at": "zone-boundary point k = (0, 1, 0)", "distance_to_the_next_valence_band_eV": 0.0}, "structure": {"cell": {"a": 6.233, "b": 10.44, "c": 10.396}, "sites": [["Al", "8l", 0.0016, 0.2633, 0], ["Ge", "4a", 0, 0, 0.25], ["Se", "8k", 0.25, 0.25, 0.1757], ["Se", "8l", 0.2282, 0.9239, 0]], "relaxed_in": "r²SCAN", "starting_structure": "a guess, made by putting other elements into another crystal's structure, and relaxing or resizing it with learned potentials"}, "ground_state": {"method": "r²SCAN", "program": "dft", "energy_above_hull_meV_per_atom": 119, "magnetic_order": "none"}, "run_times": {"this_property": ["r²SCAN single point with band energies, 2 runs (14 atoms, 32 k-points): 12 s (bands at 1 k-point) and 18 s (bands at 40 k-points) on 4 vCPUs (AMD EPYC).", "r²SCAN single point with band energies, 5 runs (14 atoms, 32 k-points): from 14 s (bands at 259 k-points) to 21 s (bands at 320 k-points) on 16 vCPUs (AMD EPYC), summing to 92 s.", "BoltzTraP2, band interpolation and Boltzmann transport (14 atoms, 6 bands, 751 irreducible k-points): 17 s on 4 vCPUs (AMD EPYC).", "Together these used 28 vCPU-minutes."]}}